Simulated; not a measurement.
{"material": "P4₂/mnm TiO₂(110) on P6₃mc AlN(10-10)", "family": "junctions of semiconductors and insulators", "design": {"substrate": "AlN", "film": "TiO2", "fit": 1}, "method": "One abrupt interface between two stoichiometric slabs in vacuum, at 0 K, with the film strained to the substrate. Indices are on the axes of each space group's standard setting. Each crystal was relaxed beforehand in r²SCAN+rVV10 in VASP. The learned potential PET-MAD ranked its faces and endings, and with D3 chose the arrangement, and but for magnetic metals and some other magnets set the film's thinning and inner displacements and each slab's far face, which DFT holds as they are. r²SCAN+rVV10 in our DFT code (PAW, 480 eV, dipole correction) relaxed up to 6 Å on each side of the interface, and the same atoms of each slab alone, for up to three pairs of endings. The values are those of the pair with the highest work of separation less the cost of its two cuts, which is the potential's less what the bare slabs gain in DFT. Band edges are those of the unstrained bulk crystals in HSE06, plus any spin–orbit shift from r²SCAN in VASP, lined up by the atoms' potentials in each slab's middle, and followed to the interface along any field there.", "check_against_measurements": {"summary": "The valence offsets were compared with published measurements on 103 pairs, whatever face was measured, and the conduction offsets on 40, many of them derived from measured gaps. They were 0.91 and 0.93 eV off (root mean square). Half of the valence offsets were within 0.38 eV, but 19 missed by over 1 eV, and the worst by 3.9 eV. Sorted afterwards, those with a face that is said to be made neutral by a partly filled plane, or with a warning of a field, did no better than predicting no change, and those with a gap of over 6 eV were about 1.2 eV off. The work and the dipole are unchecked. About a fifth of the library was added after this comparison: most of its magnets, ordered alloys and semimetals, every crystal of over 24 atoms, and those with Pr, Nd or a noble gas.", "properties": {"valence offset": {"bar": "missed, with a mean error in a change of 0.92 eV, against a bar of 0.35 and 1.76 for predicting no change", "least_change_taken_as_resolved": "0.95 eV"}, "conduction offset": {"bar": "missed, with a mean error in a change of 0.70 eV, against a bar of 0.35 and 1.42 for predicting no change", "least_change_taken_as_resolved": "0.95 eV"}}}, "warnings": ["Nothing tests how far the two crystals would react in time, or whether this interface could be grown. Other faces, endings or oxygen contents can give very different values."], "caution": "Some of these results are doubtful; see the notes after them.", "substrate": {"formula": "AlN", "space_group": "P6_3mc", "lattice_lengths_A": [3.102, 3.102, 4.972], "face": "(10-10)", "cells_in_the_ending": 1, "outer_planes_before_relaxing": "AlN, AlN at 0.9 Å, AlN at 2.7 Å", "on_the_relaxed_bare_face": "each element's outermost atom lies at a depth of 0.0 Å for N and 0.2 Å for Al", "hse06_gap_eV": 5.64, "r2scan_rvv10_gap_without_spin_orbit_coupling_eV": 4.88, "spin_orbit_coupling_included": false, "bare_ionisation_energy_eV": 6.85, "bare_electron_affinity_eV": 1.21}, "film": {"formula": "TiO2", "space_group": "P4_2/mnm", "lattice_lengths_A": [4.587, 4.587, 2.957], "face": "(110)", "cells_in_the_ending": 1, "outer_planes_before_relaxing": "O, Ti₂O₂ at 1.3 Å, O at 2.5 Å", "on_the_relaxed_bare_face": "each element's outermost atom lies at a depth of 0.0 Å for O and 1.0 Å for Ti", "note": "The lattice lengths are the unstrained crystal's, and the bare levels the strained film's.", "hse06_gap_eV": 3.37, "r2scan_rvv10_gap_without_spin_orbit_coupling_eV": 2.21, "spin_orbit_coupling_included": false, "bare_ionisation_energy_eV": 8.02, "bare_electron_affinity_eV": 4.64}, "fit": "3 cells of TiO₂(110) on 4 of AlN(10-10), with [001] along [1-210], in 61.7 Å² and 220 atoms; the film is strained by +4.9% and +2.2% in the plane and −1.5% along its normal", "values": {"valence_offset_eV": -0.59, "conduction_offset_eV": -2.86, "work_of_separation_J_per_m2": 2.07, "shortest_distance_across_A": 1.75, "interface_dipole_eV": 0.57, "alignment": "staggered (type II), with the lower conduction edge in TiO₂ and the higher valence edge in AlN"}, "standard_errors": {}, "definitions": {"valence_offset_eV": "The film's valence edge less the substrate's.", "conduction_offset_eV": "The film's conduction edge less the substrate's.", "work_of_separation_J_per_m2": "The energy to part the interface into two relaxed slabs, with the film still strained.", "shortest_distance_across_A": "The shortest distance between an atom of the substrate and one of the film.", "interface_dipole_eV": "How far joining raises the film's levels against the substrate's, from where a common vacuum level puts them."}, "search": ["the learned potential PET-MAD, with D3's dispersion, relaxed 32 placings, and has a work of separation of 2.23 J/m² for this one", "AlN ends, before relaxing and in one cell of its face, in AlN, AlN at 0.9 Å, AlN at 2.7 Å", "TiO₂ ends, before relaxing and in one cell of its face, in O, Ti₂O₂ at 1.3 Å, O at 2.5 Å"], "other_endings": [], "bonding": "shortest distance across 1.75 Å (O–Al, the film's atom first); contacts within 1.17 times their covalent radii and 0.7 Å of both atoms' shortest: O–Al 6.5 per nm² at 1.75–1.87 Å, Ti–N 6.5 per nm² at 2.06–2.65 Å", "structure": {"cell_A": [[3.102, 0.0, 0.0], [0.0, 19.887, 0.0], [0.0, 0.0, 50.4]], "symbols": "Al N Al N Al N Al N Al N Al N Al N Al N Al N Al N Al N Al N Al N Al N Al N Al N Al N Al N Al N Al N Al N Al N Al N Al N Al N Al N Al N Al N Al N Al N Al N Al N Al N Al N Al N Al N Al N Al N Al N Al N Al N Al N Al N Al N Al N Al N Al N Al N Al N Al N Al N Al N Al N Al N Al N Al N O Ti Ti O O O O Ti Ti O O O O Ti Ti O O O O Ti Ti O O O O Ti Ti O O O O Ti Ti O O O O Ti Ti O O O O Ti Ti O O O O Ti Ti O O O O Ti Ti O O O O Ti Ti O O O O Ti Ti O O O O Ti Ti O O O O Ti Ti O O O O Ti Ti O O O O Ti Ti O O O O Ti Ti O O O O Ti Ti O O O", "substrate_atoms": 112, "positions_from_the_learned_potential_A": [[3.1, 4.84, 7.07], [3.1, 3.09, 6.88], [1.55, 2.5, 7.64], [1.55, 0.6, 7.71], [1.55, 4.95, 9.55], [1.55, 3.06, 9.52], [3.1, 2.49, 10.4], [3.1, 0.59, 10.4], [3.1, 4.96, 12.2], [3.1, 3.07, 12.2], [1.55, 2.48, 13.09], [1.55, 0.58, 13.09], [1.55, 4.96, 14.88], [1.55, 3.07, 14.88], [0.0, 2.48, 15.78], [0.0, 0.58, 15.78], [3.1, 4.96, 17.57], [3.1, 3.07, 17.57], [1.55, 2.48, 18.47], [1.55, 0.58, 18.47], [1.55, 4.97, 20.28], [1.55, 3.06, 20.26], [0.0, 2.5, 21.17], [0.0, 0.6, 21.27], [0.0, 5.1, 23.06], [0.0, 3.14, 22.93], [1.55, 2.55, 23.77], [1.55, 0.65, 24.09], [3.1, 9.81, 7.07], [3.1, 8.06, 6.88], [1.55, 7.48, 7.64], [1.55, 5.58, 7.71], [1.55, 9.92, 9.55], [1.55, 8.04, 9.52], [3.1, 7.46, 10.4], [3.1, 5.56, 10.4], [3.1, 9.94, 12.2], [3.1, 8.04, 12.2], [1.55, 7.45, 13.09], [1.55, 5.55, 13.09], [1.55, 9.94, 14.88], [1.55, 8.04, 14.88], [0.0, 7.45, 15.78], [0.0, 5.55, 15.78], [3.1, 9.94, 17.57], [3.1, 8.04, 17.57], [1.55, 7.45, 18.47], [1.55, 5.55, 18.47], [1.55, 9.93, 20.24], [1.55, 8.03, 20.24], [0.0, 7.45, 21.12], [0.0, 5.56, 21.17], [3.1, 9.99, 22.9], [3.1, 8.13, 22.86], [1.55, 7.58, 23.69], [1.55, 5.77, 23.83], [3.1, 14.78, 7.07], [3.1, 13.03, 6.88], [1.55, 12.45, 7.64], [1.55, 10.55, 7.71], [1.55, 14.89, 9.55], [1.55, 13.01, 9.52], [3.1, 12.43, 10.4], [3.1, 10.53, 10.4], [3.1, 14.91, 12.2], [3.1, 13.01, 12.2], [1.55, 12.42, 13.09], [1.55, 10.52, 13.09], [1.55, 14.91, 14.88], [1.55, 13.01, 14.88], [0.0, 12.42, 15.78], [0.0, 10.52, 15.78], [3.1, 14.91, 17.57], [3.1, 13.01, 17.57], [1.55, 12.42, 18.47], [1.55, 10.52, 18.47], [1.55, 14.91, 20.25], [1.55, 13.02, 20.23], [3.1, 12.4, 21.09], [3.1, 10.53, 21.09], [0.0, 14.8, 22.92], [3.1, 12.91, 22.86], [1.55, 12.36, 23.72], [1.55, 10.48, 23.8], [3.1, 19.75, 7.07], [3.1, 18.0, 6.88], [1.55, 17.42, 7.64], [1.55, 15.52, 7.71], [1.55, 19.86, 9.55], [1.55, 17.98, 9.52], [3.1, 17.4, 10.4], [3.1, 15.5, 10.4], [3.1, 19.88, 12.2], [3.1, 17.98, 12.2], [1.55, 17.39, 13.09], [1.55, 15.5, 13.09], [1.55, 19.88, 14.88], [1.55, 17.98, 14.88], [0.0, 17.39, 15.78], [0.0, 15.5, 15.78], [3.1, 19.88, 17.57], [3.1, 17.98, 17.57], [1.55, 17.39, 18.47], [1.55, 15.5, 18.47], [1.55, 0.01, 20.32], [1.55, 18.0, 20.25], [0.0, 17.39, 21.13], [3.1, 15.5, 21.11], [0.0, 19.87, 23.12], [0.0, 17.98, 22.94], [1.55, 17.17, 23.66], [1.55, 15.35, 23.69], [1.68, 0.34, 43.52], [1.52, 16.91, 42.15], [0.24, 0.34, 42.51], [0.11, 18.14, 42.45], [0.11, 15.66, 42.43], [1.52, 0.32, 41.02], [1.55, 16.95, 40.36], [1.55, 0.53, 39.2], [3.09, 17.14, 39.01], [3.09, 14.9, 39.13], [3.09, 18.91, 39.09], [1.54, 16.93, 37.88], [1.54, 0.35, 37.16], [1.54, 16.93, 35.93], [3.09, 0.36, 35.92], [3.09, 18.21, 35.93], [3.09, 15.64, 35.92], [1.54, 0.35, 34.69], [1.54, 16.93, 33.97], [1.54, 0.36, 32.73], [3.09, 16.93, 32.73], [3.09, 14.9, 32.73], [3.09, 18.96, 32.73], [1.54, 16.93, 31.49], [1.54, 0.35, 30.77], [1.8, 17.03, 29.63], [2.95, 0.49, 29.52], [0.03, 18.24, 29.58], [3.06, 15.61, 29.55], [1.56, 0.41, 28.24], [1.54, 17.1, 27.73], [1.55, 0.46, 26.21], [3.09, 17.33, 26.57], [0.01, 15.36, 26.3], [0.0, 19.2, 26.34], [1.55, 17.43, 25.4], [1.68, 13.6, 43.52], [1.52, 10.28, 42.15], [0.24, 13.6, 42.51], [0.11, 11.51, 42.45], [0.11, 9.03, 42.43], [1.52, 13.58, 41.02], [1.55, 10.32, 40.36], [1.55, 13.79, 39.2], [3.09, 10.51, 39.01], [3.09, 8.28, 39.13], [3.09, 12.28, 39.09], [1.54, 10.3, 37.88], [1.54, 13.61, 37.16], [1.54, 10.3, 35.93], [3.09, 13.61, 35.92], [3.09, 11.58, 35.93], [3.09, 9.01, 35.92], [1.54, 13.61, 34.69], [1.54, 10.3, 33.97], [1.54, 13.61, 32.73], [3.09, 10.3, 32.73], [3.09, 8.27, 32.73], [3.09, 12.33, 32.73], [1.54, 10.3, 31.49], [1.54, 13.61, 30.77], [1.52, 10.41, 29.45], [2.9, 13.7, 29.52], [3.08, 11.61, 29.42], [3.09, 8.94, 29.68], [1.58, 13.74, 28.15], [1.54, 9.85, 27.78], [1.56, 14.37, 26.33], [1.54, 10.1, 25.91], [1.55, 8.13, 25.48], [1.54, 12.96, 25.39], [3.09, 10.97, 26.01], [1.68, 6.97, 43.52], [1.52, 3.65, 42.15], [0.24, 6.97, 42.51], [0.11, 4.88, 42.45], [0.11, 2.4, 42.43], [1.52, 6.95, 41.02], [1.55, 3.69, 40.36], [1.55, 7.16, 39.2], [3.09, 3.88, 39.01], [3.09, 1.65, 39.13], [3.09, 5.65, 39.09], [1.54, 3.67, 37.88], [1.54, 6.98, 37.16], [1.54, 3.67, 35.93], [3.09, 6.98, 35.92], [3.09, 4.95, 35.93], [3.09, 2.38, 35.92], [1.54, 6.98, 34.69], [1.54, 3.67, 33.97], [1.54, 6.98, 32.73], [3.09, 3.67, 32.73], [3.09, 1.64, 32.73], [3.09, 5.7, 32.73], [1.54, 3.67, 31.49], [1.54, 6.98, 30.77], [1.77, 3.8, 29.62], [3.07, 7.17, 29.62], [0.04, 4.98, 29.56], [3.05, 2.38, 29.55], [1.57, 7.0, 28.17], [1.55, 3.7, 27.69], [1.56, 6.53, 26.4], [0.01, 3.51, 26.53], [0.0, 1.67, 26.39], [0.0, 5.57, 26.35], [1.55, 3.45, 25.31]], "relaxed_positions_A": [[3.1, 4.84, 7.07], [3.1, 3.09, 6.88], [1.55, 2.5, 7.64], [1.55, 0.6, 7.71], [1.55, 4.95, 9.55], [1.55, 3.06, 9.52], [3.1, 2.49, 10.4], [3.1, 0.59, 10.4], [3.1, 4.96, 12.2], [3.1, 3.07, 12.2], [1.55, 2.48, 13.09], [1.55, 0.58, 13.09], [1.55, 4.96, 14.88], [1.55, 3.07, 14.88], [0.0, 2.48, 15.78], [0.0, 0.58, 15.78], [3.1, 4.96, 17.57], [3.1, 3.07, 17.57], [1.55, 2.48, 18.47], [1.55, 0.58, 18.47], [1.55, 4.97, 20.29], [1.55, 3.06, 20.26], [0.0, 2.51, 21.17], [0.0, 0.59, 21.28], [0.0, 5.11, 23.08], [0.0, 3.14, 22.94], [1.55, 2.56, 23.77], [1.55, 0.64, 24.1], [3.1, 9.81, 7.07], [3.1, 8.06, 6.88], [1.55, 7.48, 7.64], [1.55, 5.58, 7.71], [1.55, 9.92, 9.55], [1.55, 8.04, 9.52], [3.1, 7.46, 10.4], [3.1, 5.56, 10.4], [3.1, 9.94, 12.2], [3.1, 8.04, 12.2], [1.55, 7.45, 13.09], [1.55, 5.55, 13.09], [1.55, 9.94, 14.88], [1.55, 8.04, 14.88], [0.0, 7.45, 15.78], [0.0, 5.55, 15.78], [3.1, 9.94, 17.57], [3.1, 8.04, 17.57], [1.55, 7.45, 18.47], [1.55, 5.55, 18.47], [1.55, 9.92, 20.24], [1.55, 8.03, 20.24], [-0.0, 7.44, 21.12], [0.0, 5.56, 21.19], [3.1, 9.98, 22.9], [3.1, 8.12, 22.87], [1.55, 7.57, 23.69], [1.55, 5.77, 23.9], [3.1, 14.78, 7.07], [3.1, 13.03, 6.88], [1.55, 12.45, 7.64], [1.55, 10.55, 7.71], [1.55, 14.89, 9.55], [1.55, 13.01, 9.52], [3.1, 12.43, 10.4], [3.1, 10.53, 10.4], [3.1, 14.91, 12.2], [3.1, 13.01, 12.2], [1.55, 12.42, 13.09], [1.55, 10.52, 13.09], [1.55, 14.91, 14.88], [1.55, 13.01, 14.88], [0.0, 12.42, 15.78], [0.0, 10.52, 15.78], [3.1, 14.91, 17.57], [3.1, 13.01, 17.57], [1.55, 12.42, 18.47], [1.55, 10.52, 18.47], [1.55, 14.91, 20.26], [1.55, 13.01, 20.24], [3.1, 12.4, 21.09], [3.1, 10.52, 21.1], [0.0, 14.79, 22.94], [3.1, 12.9, 22.88], [1.55, 12.35, 23.73], [1.55, 10.47, 23.82], [3.1, 19.75, 7.07], [3.1, 18.0, 6.88], [1.55, 17.42, 7.64], [1.55, 15.52, 7.71], [1.55, 19.86, 9.55], [1.55, 17.98, 9.52], [3.1, 17.4, 10.4], [3.1, 15.5, 10.4], [3.1, 19.88, 12.2], [3.1, 17.98, 12.2], [1.55, 17.39, 13.09], [1.55, 15.5, 13.09], [1.55, 19.88, 14.88], [1.55, 17.98, 14.88], [0.0, 17.39, 15.78], [0.0, 15.5, 15.78], [3.1, 19.88, 17.57], [3.1, 17.98, 17.57], [1.55, 17.39, 18.47], [1.55, 15.5, 18.47], [1.55, 0.01, 20.31], [1.55, 18.0, 20.26], [0.0, 17.39, 21.14], [3.1, 15.49, 21.14], [0.0, 19.86, 23.12], [0.0, 17.96, 22.96], [1.55, 17.15, 23.68], [1.55, 15.32, 23.77], [1.69, 0.34, 43.53], [1.53, 16.91, 42.15], [0.25, 0.34, 42.52], [0.11, 18.14, 42.46], [0.12, 15.66, 42.43], [1.52, 0.32, 41.02], [1.56, 16.95, 40.36], [1.56, 0.53, 39.2], [3.09, 17.13, 39.02], [3.1, 14.9, 39.13], [3.09, 18.91, 39.1], [1.55, 16.92, 37.89], [1.55, 0.35, 37.17], [1.55, 16.93, 35.93], [3.1, 0.35, 35.93], [3.1, 18.21, 35.93], [3.1, 15.64, 35.93], [1.55, 0.35, 34.69], [1.55, 16.92, 33.97], [1.55, 0.35, 32.74], [3.1, 16.93, 32.73], [3.1, 14.89, 32.74], [3.1, 18.95, 32.73], [1.55, 16.92, 31.5], [1.55, 0.35, 30.78], [1.82, 16.99, 29.64], [2.93, 0.44, 29.5], [0.02, 18.25, 29.59], [3.08, 15.61, 29.55], [1.55, 0.39, 28.24], [1.54, 17.11, 27.73], [1.55, 0.46, 26.15], [3.09, 17.34, 26.59], [0.01, 15.37, 26.31], [0.0, 19.21, 26.33], [1.55, 17.45, 25.4], [1.69, 13.59, 43.53], [1.53, 10.28, 42.15], [0.25, 13.6, 42.52], [0.11, 11.51, 42.46], [0.12, 9.03, 42.43], [1.52, 13.58, 41.02], [1.56, 10.32, 40.36], [1.56, 13.79, 39.2], [3.09, 10.5, 39.02], [3.1, 8.27, 39.13], [3.09, 12.28, 39.1], [1.55, 10.29, 37.89], [1.55, 13.61, 37.17], [1.55, 10.3, 35.93], [3.1, 13.61, 35.93], [3.1, 11.58, 35.93], [3.1, 9.01, 35.93], [1.55, 13.61, 34.69], [1.55, 10.3, 33.97], [1.55, 13.61, 32.74], [3.1, 10.3, 32.73], [3.1, 8.27, 32.74], [3.1, 12.32, 32.73], [1.55, 10.29, 31.5], [1.55, 13.61, 30.78], [1.52, 10.37, 29.43], [2.88, 13.65, 29.49], [3.08, 11.62, 29.41], [3.09, 8.93, 29.68], [1.59, 13.77, 28.13], [1.54, 9.82, 27.77], [1.56, 14.39, 26.26], [1.54, 10.11, 25.88], [1.55, 8.13, 25.48], [1.54, 12.93, 25.39], [3.09, 10.97, 26.04], [1.69, 6.96, 43.53], [1.53, 3.65, 42.15], [0.25, 6.97, 42.52], [0.11, 4.88, 42.46], [0.12, 2.4, 42.43], [1.52, 6.95, 41.02], [1.56, 3.69, 40.36], [1.56, 7.16, 39.2], [3.09, 3.88, 39.02], [3.1, 1.64, 39.13], [3.09, 5.65, 39.1], [1.55, 3.66, 37.89], [1.55, 6.98, 37.17], [1.55, 3.67, 35.93], [3.1, 6.98, 35.93], [3.1, 4.95, 35.93], [3.1, 2.38, 35.93], [1.55, 6.98, 34.69], [1.55, 3.67, 33.97], [1.55, 6.98, 32.74], [3.1, 3.67, 32.73], [3.1, 1.64, 32.74], [3.1, 5.7, 32.73], [1.55, 3.66, 31.5], [1.55, 6.98, 30.78], [1.8, 3.76, 29.62], [3.08, 7.14, 29.6], [0.04, 4.98, 29.58], [3.06, 2.37, 29.54], [1.56, 6.98, 28.17], [1.55, 3.71, 27.69], [1.55, 6.51, 26.38], [0.02, 3.5, 26.54], [0.0, 1.66, 26.39], [0.0, 5.55, 26.36], [1.55, 3.43, 25.32]], "largest_force_eV_per_A": 0.065}, "notes_on_the_results": {"warnings": ["In the slab of TiO₂, the elements' potentials have shifted from the bulk's by amounts that differ by 0.31 eV, and their mean places its edges.", "The joined cell has rearranged, moving an atom of O in TiO₂ by 1.9 Å, and another search could end elsewhere.", "The crystals have begun to react or mix, and the values include that. These atoms have lost at least half of their shortest bonds to their own crystal, and are bonded to the other: 1 O of TiO₂ (from Ti to Al)."]}, "run_times": ["structure search with the learned potential PET-MAD and D3 (220 atoms): 693 s on 16 vCPUs (AMD EPYC).", "r²SCAN+rVV10 potentials and edges of a bulk crystal in our DFT code, 2 runs (4 to 6 atoms): 4 s each on 16 vCPUs (AMD EPYC).", "HSE06 band edges of a bulk crystal in our DFT code, 2 runs (4 to 6 atoms): 6 to 8 s each on 16 vCPUs (AMD EPYC, Intel Xeon).", "r²SCAN+rVV10 relaxation of a slab in our DFT code, 3 runs (108 to 220 atoms): 64 to 1,202 s each on 16 vCPUs (Intel Xeon).", "r²SCAN+rVV10 single point of a slab in our DFT code, 3 runs (108 to 220 atoms): 25 to 255 s each on 16 vCPUs (AMD EPYC)."]}